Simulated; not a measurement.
{"material": "P-3m1 Bi₄GeTe₇(0001) on Pmn2₁ Cu₂MgSiSe₄(010)", "family": "junctions of semiconductors and insulators", "design": {"substrate": "Cu2MgSiSe4", "film": "Bi4GeTe7", "fit": 1}, "method": "Our DFT code. r²SCAN+rVV10 with PAW at 480 eV and a dipole correction, on two stoichiometric slabs that meet at one interface, in vacuum. A metal's slab is about 12 Å thick, and another's about 18 to 22 Å, or less in the densest crystals. The learned potential PET-MAD, with D3, thins the strained film, relaxes each slab's far face, and searches the placings of a few stored endings. It moves a magnetic metal, and some other magnets, only as a whole, and those thin as a usual metal does. For up to three pairs of endings, DFT then relaxes up to 6 Å on each side of the interface, with the rest of the film rigid, and the same atoms of each slab alone. The values are those of the pair with the highest work of separation less the cost of its two cuts, which is the potential's less what the bare slabs gain in DFT. Band edges are the unstrained bulk crystals' in HSE06, plus spin–orbit shifts from r²SCAN in VASP where an element is as heavy as Cu (in a magnet, only with Se, Br, Te or I). They are lined up by the atoms' potentials in each slab's middle, and followed to the interface along any field there. Where a metal's carriers enter r²SCAN's own bands, they are read just behind the relaxed atoms. The crystals were relaxed once beforehand in VASP's r²SCAN+rVV10, and PET-MAD ranked their faces.", "check_against_measurements": {"summary": "The valence offsets were compared with published measurements on 103 pairs, whatever face was measured, and the conduction offsets on 40, many of them derived from measured gaps. They were 0.91 and 0.93 eV off (root mean square). Half of the valence offsets were within 0.38 eV, but 19 missed by over 1 eV, and the worst by 3.9 eV. Sorted afterwards, those with a face that is said to be made neutral by a partly filled plane, or with a warning of a field, did no better than predicting no change, and those with a gap of over 6 eV were about 1.2 eV off. The work and the dipole are unchecked. About a fifth of the library was added after this comparison: most of its magnets, ordered alloys and semimetals, every crystal of over 24 atoms, and those with Pr, Nd or a noble gas.", "properties": {"valence offset": {"bar": "missed, with a mean error in a change of 0.92 eV, against a bar of 0.35 and 1.76 for predicting no change", "least_change_taken_as_resolved": "0.95 eV"}, "conduction offset": {"bar": "missed, with a mean error in a change of 0.70 eV, against a bar of 0.35 and 1.42 for predicting no change", "least_change_taken_as_resolved": "0.95 eV"}}}, "no_result": "The band edges of bulk Bi₄GeTe₇ couldn't be calculated, so no DFT was run on the interface. The electrons did not reach self-consistency.", "run_times": ["r²SCAN+rVV10 potentials and edges of a bulk crystal in our DFT code, 2 runs (12 to 16 atoms): 7 to 14 s each on 16 vCPUs (AMD EPYC).", "HSE06 band edges of a bulk crystal in our DFT code, 2 runs (12 to 16 atoms): 12 to 29 s each on 16 vCPUs (AMD EPYC, Intel Xeon).", "structure search with the learned potential PET-MAD and D3 (200 atoms): 374 s on 16 vCPUs (AMD EPYC)."]}